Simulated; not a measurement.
{"series": "Adsorption of the compounds MCl4 on hydroxylated monoclinic HfO₂(-111), with 2.3 terminal OH, 2.3 bridging OH and 2.3 H₂O per nm²", "what_changes": "the central atom M", "about": "These values are gathered from the members' own records, and the series may have further members that aren't given here. A pair of members is compared in the methods that have both. The methods disagree on it if two put it in opposite orders, each by more than any stated margin, and it's otherwise too close to tell if one is within that margin. Signs are counted likewise. A percentage is null where the mean size is within the margin. Agreement between methods doesn't show that they're right.", "quantities": [{"quantity": "adsorption energy, in eV", "methods_and_checks": ["Plane-wave PAW DFT, with one adsorbate in a periodic slab's cell. A learned potential proposed the poses, r²SCAN+rVV10 relaxed the best, and the other functionals took its lowest structure, which they relaxed again on metals and left as it was elsewhere, so another form may be lower in them. Each value is for the lowest structure found in which the adsorbate stays whole, counted from the clean slab and the free adsorbate, and is negative for binding. A member that reacted in every start, or in effect in its lowest structure, is missing. Reactions weren't searched for and no barrier was calculated, so a member with no remark on a lower product may be only metastable too. Members can also differ in their cell, as each one's coverage shows, and unlike surfaces in their slab's thickness and in how fully they're ended."], "members": [{"member": "SiCl4", "note": "0.8 per nm²; Cl bonded to the surface's Hf at 2.62 Å, hydrogen-bonded, with 1 O–H bond of the slab opened; the search also met a lower product of a reaction, at -2.53 eV in r²SCAN+rVV10; its class is unchecked against measurements", "r²SCAN+rVV10": -1.47, "rev-vdW-DF2": -1.04, "RPBE-D3": -0.71, "HSE06-D3": -1.62, "ωB97M-V": -1.6}, {"member": "TiCl4", "note": "0.8 per nm²; Ti bonded to the surface's O at 1.69 Å, hydrogen-bonded, with 1 Ti–Cl bond much stretched, with 1 O–H bond of the slab opened; its class is unchecked against measurements; its own record has a doubt", "r²SCAN+rVV10": -2.27, "rev-vdW-DF2": -1.82, "RPBE-D3": -1.8, "HSE06-D3": -2.61, "ωB97M-V": -2.39}, {"member": "ZrCl4", "note": "0.8 per nm²; Zr bonded to the surface's O at 2.13 Å, hydrogen-bonded, with 1 O–H bond of the slab opened; its class is unchecked against measurements", "r²SCAN+rVV10": -2.78, "rev-vdW-DF2": -2.23, "RPBE-D3": -1.94, "HSE06-D3": -2.97, "ωB97M-V": -2.99}, {"member": "HfCl4", "note": "0.8 per nm²; Hf bonded to the surface's O at 2.11 Å, hydrogen-bonded, with 1 O–H bond of the slab opened; its class is unchecked against measurements", "r²SCAN+rVV10": -2.85, "rev-vdW-DF2": -2.27, "RPBE-D3": -1.99, "HSE06-D3": -3.01, "ωB97M-V": -3.05}], "agreement": {"margin": 0.05, "all methods": {"on_each_member's_sign": {"agree": 4, "disagree": 0}, "on_each_pair's_order": {"agree": 5, "disagree": 0, "too_close_to_tell": 1}}, "rev-vdW-DF2 against r²SCAN+rVV10": {"on_each_member's_sign": {"agree": 4, "disagree": 0}, "on_each_pair's_order": {"agree": 5, "disagree": 0, "too_close_to_tell": 1}, "mean_difference": 0.502, "mean_absolute_difference_as_percent_of_the_mean_size": 21.5, "mean_absolute_difference_in_changes_between_members_as_percent_of_their_mean_size": 11.8}, "RPBE-D3 against r²SCAN+rVV10": {"on_each_member's_sign": {"agree": 4, "disagree": 0}, "on_each_pair's_order": {"agree": 5, "disagree": 0, "too_close_to_tell": 1}, "mean_difference": 0.732, "mean_absolute_difference_as_percent_of_the_mean_size": 31.3, "mean_absolute_difference_in_changes_between_members_as_percent_of_their_mean_size": 26.9}, "HSE06-D3 against r²SCAN+rVV10": {"on_each_member's_sign": {"agree": 4, "disagree": 0}, "on_each_pair's_order": {"agree": 5, "disagree": 0, "too_close_to_tell": 1}, "mean_difference": -0.21, "mean_absolute_difference_as_percent_of_the_mean_size": 9.0, "mean_absolute_difference_in_changes_between_members_as_percent_of_their_mean_size": 12.9}, "ωB97M-V against r²SCAN+rVV10": {"on_each_member's_sign": {"agree": 4, "disagree": 0}, "on_each_pair's_order": {"agree": 6, "disagree": 0}, "mean_difference": -0.165, "mean_absolute_difference_as_percent_of_the_mean_size": 7.0, "mean_absolute_difference_in_changes_between_members_as_percent_of_their_mean_size": 7.3}}}]}